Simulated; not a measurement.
{"series": "Thermal ALD from MoF5 and SiH4 and then H2", "what_changes": "the film or its face", "about": "These values are gathered from the members' own records, and the series may have further members that aren't given here. A pair of members is compared in the methods that have both. The methods disagree on it if two put it in opposite orders, each by more than any stated margin, and it's otherwise too close to tell if one is within that margin. Signs are counted likewise. A percentage is null where the mean size is within the margin. Agreement between methods doesn't show that they're right.", "quantities": [{"quantity": "the lowest temperature at which the film grows, limited or not, in K", "methods_and_checks": ["Our own mean-field simulations of thermal ALD on one face of the film, every 25 °C from 50 to 650 °C, with rate constants from plane-wave DFT: rev-vdW-DF2's structures and vibrations, and each functional's single points. The model has only the film's own surface and buries free carbon only where a quantity says so, so it can miss the decomposition that ends a real window. It assumes that by-products never return, so that an uphill cycle can run, that a dose of Si or B limits itself, and that just one layer of a compound film can react in a cycle, and mixes freely. It also assumes that H and a co-reactant's own species don't crowd the precursor's, though in DFT's layers they do. Many windows rest on that, so a note gives rev-vdW-DF2's value with shared crowding where it differs. Each cycle has its own list of steps, whose choice can change a carbon-bearing precursor's growth hundreds of times, and decide whether there is any. A full layer can jam, since a step's products need their whole size in it, which can give a false lack of growth. Growth can be very sensitive to those sizes: making one residue 7% smaller cut one cycle's a hundredfold, and giving fragments that differ only in H their own sizes, in place of one, moved some onsets by over 200 K, in several functionals alike. Growth counts as the film's where it's near its composition, the precursor doesn't go on depositing with its residues, and no one foreign solid stays favoured, with over one atom a nm² of its foreign elements on the face, through all the doses (in unlimited growth, the precursor's) of the last cycle, or of most of the last ones where they swing. One usually is after some dose, so a real film may be impure. Growth doesn't count as self-limited where a longer dose of the precursor, or of a co-reactant with Al or Zn, was found to raise the deposit steeply, to several layers. All four functionals put every checked deposition from a halide, a carbonyl or RuO4 too far uphill, by about half of its enthalpy's mean size, so a lack of growth, or etching, may be false even where they agree. This model missed our pass mark against published processes (70% of each outcome right, and temperatures within 50 K, better than guessing their median and 75% in order). So did an earlier version, whose cases guided its changes. It ran at its own doses, on flat faces, and is fitted to no case, but wasn't built blind to any. Growth counted, self-limited or not, at any temperature that the paper tried, unless one foreign solid stayed favoured. The figures are rev-vdW-DF2's. Its new cases are too few for a pass. Of 6 processes that grew the metal, it grew it in 3, but all of those are just old cases with one more dose. In 6 that grew an oxide or a nitride, it grew no metal, but nothing else either. For 7 precursors, its temperatures of decomposition were a mean 219 K from the published ones (42% of the absolute temperature; +162 K with its sign), or 120 K (23%; +40 K) if their carbon can become graphite, against 85 K for guessing their median. Many of the published ones are only upper bounds, and one is disputed. On the old cases, which are no test of the changes, it grew the metal in 19 of the 24 that did (RPBE in 4, and rev-vdW-DF2 in 2 if every adsorbate crowds every other), and wrongly in 3 of the 11 that didn't. It was off by 78 K (16%; +58 K) in 18 lowest reported temperatures of growth, against 47 K for guessing, and by 267 K (50%; +255 K) in 8 of decomposition, or 126 K (24%; +37 K) with graphite, against 86 K. Temperatures outside 50 to 650 °C count as those ends, and without graphite 9 of the 15 precursors didn't decompose below 650 °C. Most of the processes that grew the metal burn the ligands of Ru, Rh or Ir, and none confirms the model's growth from a chloride, or of a silicide or an aluminide. The model also missed our pass mark on published processes for Co, Cu, Ni, Pt, W and four nitrides, with no silicide or aluminide among them. They were listed beforehand, but the model was then changed after runs on closely related cycles, and a few weren't calculated. In rev-vdW-DF2 it grew the metal in 13 of 15 that did (7 if every adsorbate crowds every other, and 4 in RPBE), though two of those were only a Cu precursor's own decomposition. The count stayed at 13 until more of nitrogen's steps were added, which made it 14, but that came after these results had been seen, so the gain is no test. It grew the metal in just 2 of 12 more that had been set aside as poorer tests. It grew a conducting nitride in 2 of 10 that did, and only from 450 °C. Of 28 that gave an oxide, another nitride or nothing, it wrongly grew the conductor in 11 (4 with that crowding), and nothing in 14. With O₂ or O₃ as the only co-reactant, all 12 processes of Co, Cu, Ni and W really gave oxides, but it gave the metal in 7. It was off by a mean 122 K (23% of the absolute temperature; +89 K with its sign) in 11 lowest reported temperatures of growth, most of all on the nitrides, against 79 K for guessing their median. In 11 temperatures of decomposition, many only bounds and none on Cu or Ni, it was off by 264 K (51%; +264 K), or 135 K (26%; +84 K) with graphite, against 66 K. Those figures count as 650 °C the 2 that didn't grow below that, and the 7 that didn't decompose (1 with graphite)."], "members": [{"member": "Mo₃Si(110)", "note": "None up to 923 K in rev-vdW-DF2, r²SCAN+rVV10, optB88-vdW and RPBE. That rate is an upper bound, and the pressure can be several powers of ten off, so any etching, onset or end of growth there is unsure. In rev-vdW-DF2 at 175 to 400 °C a dose converts or removes nearly all of the main solid in the one layer within reach, so with a deeper reach it might go on. Near or below the simulated amounts of F*, DFT's layers rebuild the face or react, so their saturation is unsure, and a real face may go on reacting."}, {"member": "Mo₅Si₃(110)", "note": "None up to 923 K in rev-vdW-DF2, r²SCAN+rVV10, optB88-vdW and RPBE. Any metal from the precursor by itself grows at this compound face's rates, though it would soon cover the face, so such growth may be false. That rate is an upper bound, and the pressure can be several powers of ten off, so any etching, onset or end of growth there is unsure. Only thresholds tell the two apart, so it may still rise in step with the dose. At 250 °C in rev-vdW-DF2 the cycles don't settle, but swing, and their mean is given. Such swings need the model's uniform layer, and may not be real. In rev-vdW-DF2 at 250 to 400 °C a dose converts or removes nearly all of the main solid in the one layer within reach, so with a deeper reach it might go on. Near or below the simulated amounts of F*, DFT's layers rebuild the face or react, so their saturation is unsure, and a real face may go on reacting."}, {"member": "hexagonal MoSi₂(10-11)", "note": "With shared crowding, 623 K. That rate is an upper bound, and the pressure can be several powers of ten off, so any etching, onset or end of growth there is unsure. Near or below the simulated amounts of F*, DFT's layers rebuild the face or react, so their saturation is unsure, and a real face may go on reacting.", "rev-vdW-DF2": 423.0, "optB88-vdW": 448.0, "RPBE": 673.0}, {"member": "tetragonal MoSi₂(110)", "note": "Perhaps lower in optB88-vdW. With shared crowding, 398 K. Any metal from the precursor by itself grows at this compound face's rates, though it would soon cover the face, so such growth may be false. That rate is an upper bound, and the pressure can be several powers of ten off, so any etching, onset or end of growth there is unsure. At 75 °C in rev-vdW-DF2 the cycles don't settle, but swing, and their mean is given. Such swings need the model's uniform layer, and may not be real. In rev-vdW-DF2 at 175 to 400 °C a dose converts or removes nearly all of the main solid in the one layer within reach, so with a deeper reach it might go on.", "rev-vdW-DF2": 348.0, "r²SCAN+rVV10": 398.0, "optB88-vdW": 323.0, "RPBE": 398.0}, {"member": "tetragonal MoSi₂(112)", "note": "None up to 923 K in RPBE. With shared crowding, none. Any metal from the precursor by itself grows at this compound face's rates, though it would soon cover the face, so such growth may be false. That rate is an upper bound, and the pressure can be several powers of ten off, so any etching, onset or end of growth there is unsure. Growth counts as self-limited at 525 to 650 °C in rev-vdW-DF2; 275 to 650 °C in r²SCAN+rVV10; 325 to 650 °C in optB88-vdW, though it's unlimited at a lower temperature. Only thresholds tell the two apart, so it may still rise in step with the dose. In rev-vdW-DF2 at 400 °C a dose converts or removes nearly all of the main solid in the one layer within reach, so with a deeper reach it might go on. Near or below the simulated amounts of F* and Si*, DFT's layers rebuild the face or react, so their saturation is unsure, and a real face may go on reacting.", "rev-vdW-DF2": 648.0, "r²SCAN+rVV10": 573.0, "optB88-vdW": 598.0}]}, {"quantity": "the lowest temperature at which the precursor by itself goes on depositing its metal, or a carbide, nitride, oxide or phosphide of it, in K", "methods_and_checks": ["Our own mean-field simulations of thermal ALD on one face of the film, every 25 °C from 50 to 650 °C, with rate constants from plane-wave DFT: rev-vdW-DF2's structures and vibrations, and each functional's single points. The model has only the film's own surface and buries free carbon only where a quantity says so, so it can miss the decomposition that ends a real window. It assumes that by-products never return, so that an uphill cycle can run, that a dose of Si or B limits itself, and that just one layer of a compound film can react in a cycle, and mixes freely. It also assumes that H and a co-reactant's own species don't crowd the precursor's, though in DFT's layers they do. Many windows rest on that, so a note gives rev-vdW-DF2's value with shared crowding where it differs. Each cycle has its own list of steps, whose choice can change a carbon-bearing precursor's growth hundreds of times, and decide whether there is any. A full layer can jam, since a step's products need their whole size in it, which can give a false lack of growth. Growth can be very sensitive to those sizes: making one residue 7% smaller cut one cycle's a hundredfold, and giving fragments that differ only in H their own sizes, in place of one, moved some onsets by over 200 K, in several functionals alike. Growth counts as the film's where it's near its composition, the precursor doesn't go on depositing with its residues, and no one foreign solid stays favoured, with over one atom a nm² of its foreign elements on the face, through all the doses (in unlimited growth, the precursor's) of the last cycle, or of most of the last ones where they swing. One usually is after some dose, so a real film may be impure. Growth doesn't count as self-limited where a longer dose of the precursor, or of a co-reactant with Al or Zn, was found to raise the deposit steeply, to several layers. All four functionals put every checked deposition from a halide, a carbonyl or RuO4 too far uphill, by about half of its enthalpy's mean size, so a lack of growth, or etching, may be false even where they agree. This model missed our pass mark against published processes (70% of each outcome right, and temperatures within 50 K, better than guessing their median and 75% in order). So did an earlier version, whose cases guided its changes. It ran at its own doses, on flat faces, and is fitted to no case, but wasn't built blind to any. Growth counted, self-limited or not, at any temperature that the paper tried, unless one foreign solid stayed favoured. The figures are rev-vdW-DF2's. Its new cases are too few for a pass. Of 6 processes that grew the metal, it grew it in 3, but all of those are just old cases with one more dose. In 6 that grew an oxide or a nitride, it grew no metal, but nothing else either. For 7 precursors, its temperatures of decomposition were a mean 219 K from the published ones (42% of the absolute temperature; +162 K with its sign), or 120 K (23%; +40 K) if their carbon can become graphite, against 85 K for guessing their median. Many of the published ones are only upper bounds, and one is disputed. On the old cases, which are no test of the changes, it grew the metal in 19 of the 24 that did (RPBE in 4, and rev-vdW-DF2 in 2 if every adsorbate crowds every other), and wrongly in 3 of the 11 that didn't. It was off by 78 K (16%; +58 K) in 18 lowest reported temperatures of growth, against 47 K for guessing, and by 267 K (50%; +255 K) in 8 of decomposition, or 126 K (24%; +37 K) with graphite, against 86 K. Temperatures outside 50 to 650 °C count as those ends, and without graphite 9 of the 15 precursors didn't decompose below 650 °C. Most of the processes that grew the metal burn the ligands of Ru, Rh or Ir, and none confirms the model's growth from a chloride, or of a silicide or an aluminide. The model also missed our pass mark on published processes for Co, Cu, Ni, Pt, W and four nitrides, with no silicide or aluminide among them. They were listed beforehand, but the model was then changed after runs on closely related cycles, and a few weren't calculated. In rev-vdW-DF2 it grew the metal in 13 of 15 that did (7 if every adsorbate crowds every other, and 4 in RPBE), though two of those were only a Cu precursor's own decomposition. The count stayed at 13 until more of nitrogen's steps were added, which made it 14, but that came after these results had been seen, so the gain is no test. It grew the metal in just 2 of 12 more that had been set aside as poorer tests. It grew a conducting nitride in 2 of 10 that did, and only from 450 °C. Of 28 that gave an oxide, another nitride or nothing, it wrongly grew the conductor in 11 (4 with that crowding), and nothing in 14. With O₂ or O₃ as the only co-reactant, all 12 processes of Co, Cu, Ni and W really gave oxides, but it gave the metal in 7. It was off by a mean 122 K (23% of the absolute temperature; +89 K with its sign) in 11 lowest reported temperatures of growth, most of all on the nitrides, against 79 K for guessing their median. In 11 temperatures of decomposition, many only bounds and none on Cu or Ni, it was off by 264 K (51%; +264 K), or 135 K (26%; +84 K) with graphite, against 66 K. Those figures count as 650 °C the 2 that didn't grow below that, and the 7 that didn't decompose (1 with graphite)."], "members": [{"member": "Mo₃Si(110)", "note": "None up to 923 K in rev-vdW-DF2, r²SCAN+rVV10, optB88-vdW and RPBE. That rate is an upper bound, and the pressure can be several powers of ten off, so any etching, onset or end of growth there is unsure. Near or below the simulated amounts of F*, DFT's layers rebuild the face or react, so their saturation is unsure, and a real face may go on reacting."}, {"member": "Mo₅Si₃(110)", "note": "None up to 923 K in rev-vdW-DF2, optB88-vdW and RPBE. Any metal from the precursor by itself grows at this compound face's rates, though it would soon cover the face, so such growth may be false. That rate is an upper bound, and the pressure can be several powers of ten off, so any etching, onset or end of growth there is unsure. Near or below the simulated amounts of F*, DFT's layers rebuild the face or react, so their saturation is unsure, and a real face may go on reacting.", "r²SCAN+rVV10": 523.0}, {"member": "hexagonal MoSi₂(10-11)", "note": "None up to 923 K in rev-vdW-DF2, r²SCAN+rVV10, optB88-vdW and RPBE. That rate is an upper bound, and the pressure can be several powers of ten off, so any etching, onset or end of growth there is unsure. Near or below the simulated amounts of F*, DFT's layers rebuild the face or react, so their saturation is unsure, and a real face may go on reacting."}, {"member": "tetragonal MoSi₂(110)", "note": "None up to 923 K in r²SCAN+rVV10 and RPBE. Any metal from the precursor by itself grows at this compound face's rates, though it would soon cover the face, so such growth may be false. That rate is an upper bound, and the pressure can be several powers of ten off, so any etching, onset or end of growth there is unsure.", "rev-vdW-DF2": 698.0, "optB88-vdW": 698.0}, {"member": "tetragonal MoSi₂(112)", "note": "None up to 923 K in RPBE. Perhaps lower in rev-vdW-DF2 and optB88-vdW. Any metal from the precursor by itself grows at this compound face's rates, though it would soon cover the face, so such growth may be false. That rate is an upper bound, and the pressure can be several powers of ten off, so any etching, onset or end of growth there is unsure. Near or below the simulated amounts of F*, DFT's layers rebuild the face or react, so their saturation is unsure, and a real face may go on reacting.", "rev-vdW-DF2": 323.0, "r²SCAN+rVV10": 398.0, "optB88-vdW": 323.0}]}, {"quantity": "the width of the film's window of self-limited growth up to 400 °C, in K (25 for each temperature in it)", "methods_and_checks": ["Our own mean-field simulations of thermal ALD on one face of the film, every 25 °C from 50 to 650 °C, with rate constants from plane-wave DFT: rev-vdW-DF2's structures and vibrations, and each functional's single points. The model has only the film's own surface and buries free carbon only where a quantity says so, so it can miss the decomposition that ends a real window. It assumes that by-products never return, so that an uphill cycle can run, that a dose of Si or B limits itself, and that just one layer of a compound film can react in a cycle, and mixes freely. It also assumes that H and a co-reactant's own species don't crowd the precursor's, though in DFT's layers they do. Many windows rest on that, so a note gives rev-vdW-DF2's value with shared crowding where it differs. Each cycle has its own list of steps, whose choice can change a carbon-bearing precursor's growth hundreds of times, and decide whether there is any. A full layer can jam, since a step's products need their whole size in it, which can give a false lack of growth. Growth can be very sensitive to those sizes: making one residue 7% smaller cut one cycle's a hundredfold, and giving fragments that differ only in H their own sizes, in place of one, moved some onsets by over 200 K, in several functionals alike. Growth counts as the film's where it's near its composition, the precursor doesn't go on depositing with its residues, and no one foreign solid stays favoured, with over one atom a nm² of its foreign elements on the face, through all the doses (in unlimited growth, the precursor's) of the last cycle, or of most of the last ones where they swing. One usually is after some dose, so a real film may be impure. Growth doesn't count as self-limited where a longer dose of the precursor, or of a co-reactant with Al or Zn, was found to raise the deposit steeply, to several layers. All four functionals put every checked deposition from a halide, a carbonyl or RuO4 too far uphill, by about half of its enthalpy's mean size, so a lack of growth, or etching, may be false even where they agree. This model missed our pass mark against published processes (70% of each outcome right, and temperatures within 50 K, better than guessing their median and 75% in order). So did an earlier version, whose cases guided its changes. It ran at its own doses, on flat faces, and is fitted to no case, but wasn't built blind to any. Growth counted, self-limited or not, at any temperature that the paper tried, unless one foreign solid stayed favoured. The figures are rev-vdW-DF2's. Its new cases are too few for a pass. Of 6 processes that grew the metal, it grew it in 3, but all of those are just old cases with one more dose. In 6 that grew an oxide or a nitride, it grew no metal, but nothing else either. For 7 precursors, its temperatures of decomposition were a mean 219 K from the published ones (42% of the absolute temperature; +162 K with its sign), or 120 K (23%; +40 K) if their carbon can become graphite, against 85 K for guessing their median. Many of the published ones are only upper bounds, and one is disputed. On the old cases, which are no test of the changes, it grew the metal in 19 of the 24 that did (RPBE in 4, and rev-vdW-DF2 in 2 if every adsorbate crowds every other), and wrongly in 3 of the 11 that didn't. It was off by 78 K (16%; +58 K) in 18 lowest reported temperatures of growth, against 47 K for guessing, and by 267 K (50%; +255 K) in 8 of decomposition, or 126 K (24%; +37 K) with graphite, against 86 K. Temperatures outside 50 to 650 °C count as those ends, and without graphite 9 of the 15 precursors didn't decompose below 650 °C. Most of the processes that grew the metal burn the ligands of Ru, Rh or Ir, and none confirms the model's growth from a chloride, or of a silicide or an aluminide. The model also missed our pass mark on published processes for Co, Cu, Ni, Pt, W and four nitrides, with no silicide or aluminide among them. They were listed beforehand, but the model was then changed after runs on closely related cycles, and a few weren't calculated. In rev-vdW-DF2 it grew the metal in 13 of 15 that did (7 if every adsorbate crowds every other, and 4 in RPBE), though two of those were only a Cu precursor's own decomposition. The count stayed at 13 until more of nitrogen's steps were added, which made it 14, but that came after these results had been seen, so the gain is no test. It grew the metal in just 2 of 12 more that had been set aside as poorer tests. It grew a conducting nitride in 2 of 10 that did, and only from 450 °C. Of 28 that gave an oxide, another nitride or nothing, it wrongly grew the conductor in 11 (4 with that crowding), and nothing in 14. With O₂ or O₃ as the only co-reactant, all 12 processes of Co, Cu, Ni and W really gave oxides, but it gave the metal in 7. It was off by a mean 122 K (23% of the absolute temperature; +89 K with its sign) in 11 lowest reported temperatures of growth, most of all on the nitrides, against 79 K for guessing their median. In 11 temperatures of decomposition, many only bounds and none on Cu or Ni, it was off by 264 K (51%; +264 K), or 135 K (26%; +84 K) with graphite, against 66 K. Those figures count as 650 °C the 2 that didn't grow below that, and the 7 that didn't decompose (1 with graphite)."], "members": [{"member": "Mo₃Si(110)", "note": "That rate is an upper bound, and the pressure can be several powers of ten off, so any etching, onset or end of growth there is unsure. In rev-vdW-DF2 at 175 to 400 °C a dose converts or removes nearly all of the main solid in the one layer within reach, so with a deeper reach it might go on. Near or below the simulated amounts of F*, DFT's layers rebuild the face or react, so their saturation is unsure, and a real face may go on reacting.", "rev-vdW-DF2": 0.0, "r²SCAN+rVV10": 0.0, "optB88-vdW": 0.0, "RPBE": 0.0}, {"member": "Mo₅Si₃(110)", "note": "Any metal from the precursor by itself grows at this compound face's rates, though it would soon cover the face, so such growth may be false. That rate is an upper bound, and the pressure can be several powers of ten off, so any etching, onset or end of growth there is unsure. Only thresholds tell the two apart, so it may still rise in step with the dose. At 250 °C in rev-vdW-DF2 the cycles don't settle, but swing, and their mean is given. Such swings need the model's uniform layer, and may not be real. In rev-vdW-DF2 at 250 to 400 °C a dose converts or removes nearly all of the main solid in the one layer within reach, so with a deeper reach it might go on. Near or below the simulated amounts of F*, DFT's layers rebuild the face or react, so their saturation is unsure, and a real face may go on reacting.", "rev-vdW-DF2": 0.0, "r²SCAN+rVV10": 0.0, "optB88-vdW": 0.0, "RPBE": 0.0}, {"member": "hexagonal MoSi₂(10-11)", "note": "With shared crowding, 75 K. That rate is an upper bound, and the pressure can be several powers of ten off, so any etching, onset or end of growth there is unsure. Near or below the simulated amounts of F*, DFT's layers rebuild the face or react, so their saturation is unsure, and a real face may go on reacting.", "rev-vdW-DF2": 275.0, "optB88-vdW": 250.0, "RPBE": 25.0}, {"member": "tetragonal MoSi₂(110)", "note": "Any metal from the precursor by itself grows at this compound face's rates, though it would soon cover the face, so such growth may be false. That rate is an upper bound, and the pressure can be several powers of ten off, so any etching, onset or end of growth there is unsure. At 75 °C in rev-vdW-DF2 the cycles don't settle, but swing, and their mean is given. Such swings need the model's uniform layer, and may not be real. In rev-vdW-DF2 at 175 to 400 °C a dose converts or removes nearly all of the main solid in the one layer within reach, so with a deeper reach it might go on.", "RPBE": 175.0}, {"member": "tetragonal MoSi₂(112)", "note": "Any metal from the precursor by itself grows at this compound face's rates, though it would soon cover the face, so such growth may be false. That rate is an upper bound, and the pressure can be several powers of ten off, so any etching, onset or end of growth there is unsure. Growth counts as self-limited at 525 to 650 °C in rev-vdW-DF2; 275 to 650 °C in r²SCAN+rVV10; 325 to 650 °C in optB88-vdW, though it's unlimited at a lower temperature. Only thresholds tell the two apart, so it may still rise in step with the dose. In rev-vdW-DF2 at 400 °C a dose converts or removes nearly all of the main solid in the one layer within reach, so with a deeper reach it might go on. Near or below the simulated amounts of F* and Si*, DFT's layers rebuild the face or react, so their saturation is unsure, and a real face may go on reacting.", "rev-vdW-DF2": 0.0, "r²SCAN+rVV10": 125.0, "RPBE": 0.0}]}]}